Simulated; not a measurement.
{"series": "Pairs of N on a site of O with a defect on a site of O in rock-salt MgO, at the charge -1", "what_changes": "the partner", "about": "These values are gathered from the members' own records, and the series may have further members that aren't given here. A pair of members is compared in the methods that have both. The methods disagree on it if two put it in opposite orders, each by more than any stated margin, and it's otherwise too close to tell if one is within that margin. Signs are counted likewise. A percentage is null where the mean size is within the margin. Agreement between methods doesn't show that they're right.", "quantities": [{"quantity": "the relaxation volume with the Fermi level tied to the valence band's edge, in Å³", "methods_and_checks": ["Plane-wave PAW DFT, from supercells' stresses, with each method on its own lattice. Against measurements, and as a share of their mean size, HSE06 missed the volumes of 12 dopants in Si, Ge, GaAs and diamond by 20% on average, the pressure shifts of 16 levels in Si, Ge, GaAs and InP by 19%, and the traceless dipoles of 6 defects in Si and diamond by 26%, with every clear sign right. Most of those levels' shifts are largely the band's own. No other host was checked, and so no oxide or nitride."], "members": [{"member": "N on a site of O", "HSE06": 7.1, "DD-r²SCAN": 7.1, "r²SCAN": 7.0}, {"member": "a vacancy of O", "HSE06": 7.0, "DD-r²SCAN": 6.9, "r²SCAN": 6.9}], "agreement": {"margin": 0.7, "all methods": {"on_each_member's_sign": {"agree": 2, "disagree": 0}, "on_each_pair's_order": {"agree": 0, "disagree": 0, "too_close_to_tell": 1}}, "DD-r²SCAN against HSE06": {"on_each_member's_sign": {"agree": 2, "disagree": 0}, "on_each_pair's_order": {"agree": 0, "disagree": 0, "too_close_to_tell": 1}, "mean_difference": -0.05, "mean_absolute_difference_as_percent_of_the_mean_size": 0.7, "mean_absolute_difference_in_changes_between_members_as_percent_of_their_mean_size": null}, "r²SCAN against HSE06": {"on_each_member's_sign": {"agree": 2, "disagree": 0}, "on_each_pair's_order": {"agree": 0, "disagree": 0, "too_close_to_tell": 1}, "mean_difference": -0.1, "mean_absolute_difference_as_percent_of_the_mean_size": 1.4, "mean_absolute_difference_in_changes_between_members_as_percent_of_their_mean_size": null}}}]}